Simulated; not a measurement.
{"subject": "Diffusion of Cu's own atoms along the coincidence interface of Cu(111) with bcc Ta(110)", "series": ["Solutes and the host's own atoms diffusing along the coincidence interface of Cu(111) with bcc Ta(110), in which the moving element changes", "Diffusion of the host's own atoms along interfaces of Cu (fcc), in which the liner or cap changes"], "method": "Plane-wave PAW r²SCAN, at a cutoff of 450 eV, with no spin–orbit coupling, zero-point energy, tunnelling or entropy. The periodic cell has 138 sites and one defect, 8.8 Å from its images. Its size is fixed, as are the atoms at its second interface, 14.7 Å away through the Cu and 9.3 Å on the other side. The perfect crystal's cell has 108 sites, and meshes that are about as dense. A learned potential proposed the defect's forms and the hops between them, some of several atoms at once, from 4.5 Å into the Cu, where heights are negative, to 1.0 Å beyond the interface. An optimiser of ours then relaxed on r²SCAN's forces the forms that might be lowest, and the forms and saddles of the lowest routes, aiming at 0.03 eV/Å, on 5 k-points and with a Gaussian smearing of 0.25 eV. Those runs had no spin. Hops in which atoms pass from site to site in a ring round the cell were left out. Each relaxed hop was traced from end to end, in steps that move no atom by more than about 1 Å, so a short one may have no points but its ends and its top. No frequencies were calculated. Each energy is a single point on 31 k-points, with a search for lower electronic states, extrapolated from a smearing of 0.15 eV. There the program solves a few k-points and interpolates to the rest, and the search's trials take a coarser mesh. The other methods are such single points on r²SCAN's deciding structures, on 31 k-points, scaled to their own volume of Cu: PBEsol (360 eV, lengths × 0.9964) and RPBE (360 eV, lengths × 1.0269). Lengths, charges and moments are r²SCAN's. A route is a chain of hops that carries the defect on without end, at least partly along the named direction, and its migration barrier is its highest point over that defect's lowest form. An activation energy adds the cost of forming that defect, with the host's atoms taken from or given to the perfect crystal.", "known_errors": "In random cases without a gap, a second search, twice as hard and on another potential, changed the easiest direction's value by 0.03 eV on average (2% of the mean value), and by over 0.1 eV in 4 of 32, and the other direction's by 0.02 eV on average (1% of the mean value), and by over 0.1 eV in 3 of 32. In tests, mostly of metals' grain boundaries, a new search in a cell of about twice the area changed the easiest direction's value by 0.15 eV on average (8% of the mean value), and by over 0.1 eV in 7 of 12, and the other direction's by 0.13 eV on average (6% of the mean value), and by over 0.1 eV in 3 of 11. One ordered boundary or interface at 0 K isn't a real one, which is more disordered and has many routes.", "lab_check": "This sort missed its lab check, of activation energies along wires' interfaces. Differences between liners or caps were off by 0.39 eV, or 128% of their measured size. Real liners and caps are often amorphous, and ours are crystals.", "clean_interface": {"method": "r²SCAN", "surface_cells_of_wire_and_partner": [14, 10], "angle_between_their_shortest_lattice_vectors_deg": 10.2, "wire_strain_percent": 0, "partner_principal_strains_percent": [3.1, -2.7], "wire_thickness_A": 14.7, "partner_thickness_A": 9.2, "wire_atoms_in_a_full_layer": 14, "wire_atoms_added_at_the_interface": 0, "wires_outer_layers": [{"atoms": 14, "spacing_from_the_partners_first_layer_A": 2.31}], "pairs_across_the_interface": {"Cu-Ta": {"shortest_A": 2.53, "within_3.62_A": {"pairs_per_nm2": 58.1, "mean_A": 2.99}}}, "work_of_separation_J_m2": 3.49, "work_of_parting_one_layer_within_the_wire_J_m2": 3.08, "found_by": "learned potentials' searches over translations and the number of the wire's atoms, with the lowest forms relaxed in r²SCAN. The orientation and termination were chosen, and the interface was kept sharp."}, "in_the_perfect_crystal": [{"defect": "the Cu vacancy", "searched": {"PET-MAD": {"starts": 5, "forms": 1, "paths": 1}, "r²SCAN": {"forms": 1, "paths": 1}}, "forms": [{"form": "A", "emptiest_Cu_site_before_it_was_emptied": {"neighbours_A": {"Cu": [2.53, 2.53, 2.53, 2.53, 2.53, 2.53, 2.53, 2.53, 2.53, 2.53, 2.53, 2.53]}, "next_atom_beyond_those_A": 3.58, "Voronoi_volume_A3": 11.4}, "nearest_atom_to_that_site_now_A": 2.5, "over_the_lowest_form_eV": {"r²SCAN": 0.0}}], "formation_energy_eV": {"r²SCAN": 1.16, "PBEsol": 1.26, "RPBE": 1.01}, "main_hops": [{"hop": 1, "between_forms": ["A", "A"], "atoms_that_move_A": [["Cu", 2.47]], "Cu_at_the_top": {"neighbours_A": {"Cu": [2.34, 2.34, 2.34, 2.34, 2.71, 2.72, 2.72, 2.72]}, "next_atom_beyond_those_A": 3.31, "Voronoi_volume_A3": 14.4, "Bader_charge_e": 0.08}, "top_over_its_two_ends_eV": {"r²SCAN": [0.8, 0.8]}, "top_over_the_lowest_form_eV": {"r²SCAN": 0.8}}], "lowest_route_in_any_direction": {"hops_in_a_repeat": 1, "repeat_A": 2.53, "highest_hop": 1, "migration_barrier_eV": {"r²SCAN": 0.8, "PBEsol": 0.81, "RPBE": 0.69}}}, {"defect": "the Cu interstitial", "searched": {"PET-MAD": {"starts": 36, "forms": 2, "paths": 381}, "r²SCAN": {"forms": 1, "paths": 1, "further_tops_looked_at": 4}}, "forms": [{"form": "A", "Cu_atom_farthest_off_a_site": {"neighbours_A": {"Cu": [2.1, 2.23, 2.23, 2.23, 2.23, 2.5, 2.64, 2.64, 2.64, 2.64]}, "next_atom_beyond_those_A": 3.61, "Voronoi_volume_A3": 10.1, "from_the_nearest_Cu_site_A": 1.05, "Bader_charge_e": -0.12}, "host_atoms_well_off_their_sites": 2, "over_the_lowest_form_eV": {"r²SCAN": 0.0}}], "formation_energy_eV": {"r²SCAN": 3.5, "PBEsol": 3.62, "RPBE": 3.05}, "main_hops": [{"hop": 1, "between_forms": ["A", "A"], "atoms_that_move_A": [["Cu", 1.7], ["Cu", 1.7], ["Cu", 1.02], ["Cu", 1.01]], "Cu_at_the_top": {"neighbours_A": {"Cu": [2.13, 2.14, 2.21, 2.21, 2.32, 2.32, 2.59, 2.59]}, "next_atom_beyond_those_A": 3.11, "Voronoi_volume_A3": 10.1, "Bader_charge_e": -0.12}, "top_over_its_two_ends_eV": {"r²SCAN": [0.13, 0.13]}, "top_over_the_lowest_form_eV": {"r²SCAN": 0.13}}], "lowest_route_in_any_direction": {"hops_in_a_repeat": 2, "repeat_A": 7.15, "highest_hop": 1, "migration_barrier_eV": {"r²SCAN": 0.13, "PBEsol": 0.14, "RPBE": 0.12}}}], "at_the_interface": [{"defect": "the Cu vacancy", "searched": {"PET-MAD": {"starts": 60, "forms": 25, "paths": 67}, "r²SCAN": {"forms": 5, "paths": 4, "further_tops_looked_at": 9}}, "forms": [{"form": "A", "emptiest_Cu_site_before_it_was_emptied": {"height_A": -1.41, "neighbours_A": {"Cu": [2.41, 2.42, 2.43, 2.45, 2.46, 2.49, 2.5, 2.53, 2.62], "Ta": [2.53]}, "next_atom_beyond_those_A": 3.44, "Voronoi_volume_A3": 11.8}, "nearest_atom_to_that_site_now_A": 2.25, "over_the_lowest_form_eV": {"r²SCAN": 0.0}}, {"form": "B", "emptiest_Cu_site_before_it_was_emptied": {"height_A": -1.41, "neighbours_A": {"Cu": [2.42, 2.44, 2.44, 2.45, 2.47, 2.48, 2.49, 2.5, 2.63], "Ta": [2.54]}, "next_atom_beyond_those_A": 3.35, "Voronoi_volume_A3": 11.9}, "nearest_atom_to_that_site_now_A": 2.13, "over_the_lowest_form_eV": {"r²SCAN": 0.0}}, {"form": "C", "emptiest_Cu_site_before_it_was_emptied": {"height_A": -1.23, "neighbours_A": {"Cu": [2.41, 2.45, 2.47, 2.48, 2.53, 2.53, 2.53, 2.54, 2.71], "Ta": [2.57]}, "next_atom_beyond_those_A": 3.13, "Voronoi_volume_A3": 12.4}, "nearest_atom_to_that_site_now_A": 2.07, "over_the_lowest_form_eV": {"r²SCAN": 0.2}}, {"form": "D", "emptiest_Cu_site_before_it_was_emptied": {"height_A": -1.25, "neighbours_A": {"Cu": [2.4, 2.48, 2.49, 2.49, 2.5, 2.5, 2.52, 2.53, 2.73], "Ta": [2.59]}, "next_atom_beyond_those_A": 3.11, "Voronoi_volume_A3": 12.5}, "nearest_atom_to_that_site_now_A": 2.01, "over_the_lowest_form_eV": {"r²SCAN": 0.22}}, {"form": "E", "emptiest_Cu_site_before_it_was_emptied": {"height_A": -1.25, "neighbours_A": {"Cu": [2.4, 2.48, 2.49, 2.49, 2.5, 2.5, 2.52, 2.53, 2.73], "Ta": [2.59]}, "next_atom_beyond_those_A": 3.11, "Voronoi_volume_A3": 12.5}, "nearest_atom_to_that_site_now_A": 1.29, "host_atoms_well_off_their_sites": 2, "over_the_lowest_form_eV": {"r²SCAN": 0.47}}], "formation_energy_eV": {"r²SCAN": 0.49, "PBEsol": 0.57, "RPBE": 0.54}, "main_hops": [{"hop": 1, "between_forms": ["B", "A"], "atoms_that_move_A": [["Cu", 2.34]], "Cu_at_the_top": {"height_A": -1.26, "neighbours_A": {"Cu": [2.26, 2.33, 2.33]}, "next_atom_beyond_those_A": 2.6, "Voronoi_volume_A3": 13.9, "Bader_charge_e": -0.23}, "top_over_its_two_ends_eV": {"r²SCAN": [0.35, 0.35]}, "top_over_the_lowest_form_eV": {"r²SCAN": 0.35}}, {"hop": 2, "between_forms": ["A", "C"], "atoms_that_move_A": [["Cu", 2.44]], "Cu_at_the_top": {"height_A": -1.25, "neighbours_A": {"Cu": [2.26, 2.32, 2.35, 2.6, 2.75, 2.75], "Ta": [2.57, 2.81]}, "next_atom_beyond_those_A": 3.01, "Voronoi_volume_A3": 13.9, "Bader_charge_e": -0.22}, "top_over_its_two_ends_eV": {"r²SCAN": [0.5, 0.3]}, "top_over_the_lowest_form_eV": {"r²SCAN": 0.5}}, {"hop": 3, "between_forms": ["B", "C"], "atoms_that_move_A": [["Cu", 1.99], ["Cu", 1.91]], "Cu_at_the_top": {"height_A": -1.14, "neighbours_A": {"Cu": [2.28, 2.37, 2.38, 2.53, 2.66, 2.72], "Ta": [2.64, 2.78]}, "next_atom_beyond_those_A": 2.95, "Voronoi_volume_A3": 13.7, "Bader_charge_e": -0.24}, "top_over_its_two_ends_eV": {"r²SCAN": [0.7, 0.5]}, "top_over_the_lowest_form_eV": {"r²SCAN": 0.7}}], "lowest_route_along_[-101]": {"hops_in_a_repeat": 3, "repeat_A": {"[-101]": 7.59, "[1-21]": 4.38}, "highest_hop": 3, "migration_barrier_eV": {"r²SCAN": 0.7, "PBEsol": 0.68, "RPBE": 0.5}}, "lowest_route_along_[1-21]": {"hops_in_a_repeat": 3, "repeat_A": {"[-101]": 7.59, "[1-21]": 4.38}, "highest_hop": 3, "migration_barrier_eV": {"r²SCAN": 0.7, "PBEsol": 0.68, "RPBE": 0.5}}}, {"defect": "the Cu interstitial", "searched": {"PET-MAD": {"starts": 270, "forms": 30, "paths": 534}, "r²SCAN": {"forms": 9, "paths": 3, "further_tops_looked_at": 19}}, "forms": [{"form": "A", "Cu_atom_farthest_off_a_site": {"height_A": 0.21, "neighbours_A": {"Cu": [2.21, 2.29, 2.42], "Ta": [2.36, 2.39, 2.5, 2.66]}, "next_atom_beyond_those_A": 2.87, "Voronoi_volume_A3": 12.4, "from_the_nearest_Cu_site_A": 1.59, "Bader_charge_e": -0.77}, "host_atoms_well_off_their_sites": 1, "over_the_lowest_form_eV": {"r²SCAN": 0.0}}, {"form": "B", "Cu_atom_farthest_off_a_site": {"height_A": 0.23, "neighbours_A": {"Cu": [2.23, 2.29, 2.36], "Ta": [2.36, 2.39, 2.5, 2.63]}, "next_atom_beyond_those_A": 3.05, "Voronoi_volume_A3": 12.3, "from_the_nearest_Cu_site_A": 1.93, "Bader_charge_e": -0.79}, "host_atoms_well_off_their_sites": 1, "over_the_lowest_form_eV": {"r²SCAN": 0.01}}, {"form": "C", "Cu_atom_farthest_off_a_site": {"height_A": 0.21, "neighbours_A": {"Cu": [2.21, 2.27, 2.47, 2.74], "Ta": [2.35, 2.39, 2.55, 2.6]}, "next_atom_beyond_those_A": 3.09, "Voronoi_volume_A3": 12.3, "from_the_nearest_Cu_site_A": 1.55, "Bader_charge_e": -0.79}, "host_atoms_well_off_their_sites": 1, "over_the_lowest_form_eV": {"r²SCAN": 0.05}}, {"form": "D", "Cu_atom_farthest_off_a_site": {"height_A": 0.26, "neighbours_A": {"Cu": [2.24, 2.28, 2.38], "Ta": [2.35, 2.38, 2.52, 2.6]}, "next_atom_beyond_those_A": 3.0, "Voronoi_volume_A3": 12.3, "from_the_nearest_Cu_site_A": 1.96, "Bader_charge_e": -0.8}, "host_atoms_well_off_their_sites": 1, "over_the_lowest_form_eV": {"r²SCAN": 0.08}}, {"form": "E", "Cu_atom_farthest_off_a_site": {"height_A": 0.23, "neighbours_A": {"Cu": [2.26, 2.28, 2.28], "Ta": [2.35, 2.39, 2.51, 2.59]}, "next_atom_beyond_those_A": 3.05, "Voronoi_volume_A3": 12.2, "from_the_nearest_Cu_site_A": 1.72, "Bader_charge_e": -0.81}, "host_atoms_well_off_their_sites": 1, "over_the_lowest_form_eV": {"r²SCAN": 0.27}}, {"form": "F", "Cu_atom_farthest_off_a_site": {"height_A": 0.16, "neighbours_A": {"Cu": [2.2, 2.27, 2.57, 2.58], "Ta": [2.36, 2.39, 2.56, 2.61]}, "next_atom_beyond_those_A": 3.17, "Voronoi_volume_A3": 12.3, "from_the_nearest_Cu_site_A": 1.28, "Bader_charge_e": -0.78}, "host_atoms_well_off_their_sites": 2, "over_the_lowest_form_eV": {"r²SCAN": 0.27}}, {"form": "G", "Cu_atom_farthest_off_a_site": {"height_A": -1.7, "neighbours_A": {"Cu": [2.14, 2.22, 2.25, 2.29, 2.29, 2.44, 2.57, 2.69]}, "next_atom_beyond_those_A": 2.87, "Voronoi_volume_A3": 10.8, "from_the_nearest_Cu_site_A": 1.36, "Bader_charge_e": -0.15}, "host_atoms_well_off_their_sites": 2, "over_the_lowest_form_eV": {"r²SCAN": 0.38}}, {"form": "H", "Cu_atom_farthest_off_a_site": {"height_A": -1.68, "neighbours_A": {"Cu": [2.15, 2.21, 2.27, 2.27, 2.3, 2.38]}, "next_atom_beyond_those_A": 2.64, "Voronoi_volume_A3": 10.9, "from_the_nearest_Cu_site_A": 1.44, "Bader_charge_e": -0.17}, "host_atoms_well_off_their_sites": 2, "over_the_lowest_form_eV": {"r²SCAN": 0.46}}], "formation_energy_eV": {"r²SCAN": 1.82, "PBEsol": 1.73, "RPBE": 1.17}, "main_hops": [{"hop": 1, "between_forms": ["H", "A"], "atoms_that_move_A": [["Cu", 1.24], ["Cu", 1.01]], "Cu_at_the_top": {"height_A": -1.68, "neighbours_A": {"Cu": [2.15, 2.21, 2.27, 2.27, 2.3, 2.38]}, "next_atom_beyond_those_A": 2.64, "Voronoi_volume_A3": 10.9, "Bader_charge_e": -0.17}, "top": "Its higher end, as no barrier was found between the two.", "top_over_its_two_ends_eV": {"r²SCAN": [0.0, 0.46]}, "top_over_the_lowest_form_eV": {"r²SCAN": 0.46}}, {"hop": 2, "between_forms": ["H", "G"], "atoms_that_move_A": [["Cu", 2.64], ["Cu", 1.07], ["Cu", 0.81]], "Cu_at_the_top": {"height_A": -1.69, "neighbours_A": {"Cu": [2.14, 2.19, 2.19, 2.43, 2.45, 2.45, 2.49]}, "next_atom_beyond_those_A": 2.86, "Voronoi_volume_A3": 11.3, "Bader_charge_e": -0.12}, "top_over_its_two_ends_eV": {"r²SCAN": [0.05, 0.13]}, "top_over_the_lowest_form_eV": {"r²SCAN": 0.51}}, {"hop": 3, "between_forms": ["A", "G"], "atoms_that_move_A": [["Cu", 2.36], ["Cu", 2.34], ["Cu", 1.46]], "Cu_at_the_top": {"height_A": -1.05, "neighbours_A": {"Cu": [2.23, 2.27, 2.31, 2.31, 2.52, 2.57, 2.66], "Ta": [2.59]}, "next_atom_beyond_those_A": 2.93, "Voronoi_volume_A3": 12.0, "Bader_charge_e": -0.27}, "top_over_its_two_ends_eV": {"r²SCAN": [0.62, 0.23]}, "top_over_the_lowest_form_eV": {"r²SCAN": 0.62}}], "lowest_route_along_[-101]": {"hops_in_a_repeat": 3, "repeat_A": {"[-101]": 2.53, "[1-21]": 8.76}, "highest_hop": 3, "migration_barrier_eV": {"r²SCAN": 0.62, "PBEsol": 0.73, "RPBE": 0.7}}, "lowest_route_along_[1-21]": {"hops_in_a_repeat": 3, "repeat_A": {"[-101]": 2.53, "[1-21]": 8.76}, "highest_hop": 3, "migration_barrier_eV": {"r²SCAN": 0.62, "PBEsol": 0.73, "RPBE": 0.7}}}], "result": {"in the perfect crystal": {"carried_in_r²SCAN_by": "the Cu vacancy", "activation_energy_eV": {"r²SCAN": 1.96, "PBEsol": 2.07, "RPBE": 1.69}}, "along [-101]": {"carried_in_r²SCAN_by": "the Cu vacancy", "activation_energy_eV": {"r²SCAN": 1.18, "PBEsol": 1.26, "RPBE": 1.05}}, "along [1-21]": {"carried_in_r²SCAN_by": "the Cu vacancy", "activation_energy_eV": {"r²SCAN": 1.18, "PBEsol": 1.26, "RPBE": 1.05}}, "easiest_direction_less_the_perfect_crystal_eV": {"r²SCAN": -0.78, "PBEsol": -0.81, "RPBE": -0.65}, "agreement": "The methods agree on the sign. In r²SCAN, PBEsol and RPBE the activation energy is lower along the interface. They span 0.16 eV, or 20% of the largest.", "log10_rates": {"about": "The common logarithm of (kT/h) exp(−E/kT), per second, with that activation energy as E. The prefactor is assumed, and entropies and correlation are left out, so it may be off by a few powers of ten.", "at_100_C": {"easiest direction": {"r²SCAN": -3.0, "PBEsol": -4.1, "RPBE": -1.3, "spread": 2.8}, "perfect crystal": {"r²SCAN": -13.6, "PBEsol": -15.1, "RPBE": -9.9, "spread": 5.2}}, "at_400_C": {"easiest direction": {"r²SCAN": 4.3, "PBEsol": 3.7, "RPBE": 5.3, "spread": 1.6}, "perfect crystal": {"r²SCAN": -1.5, "PBEsol": -2.4, "RPBE": 0.5, "spread": 2.9}}}}, "structures": {"of": "the Cu vacancy, at the interface, relaxed in r²SCAN", "cell_A": [[7.5846, 4.379, 0.0], [-2.5282, 8.7579, 0.0], [0.9129, 1.7468, 23.9855]], "interface_at_z_A": 11.99, "symbols": "Ta Ta Ta Ta Ta Ta Ta Ta Ta Ta Cu Cu Cu Cu Cu Cu Cu Cu Cu Cu Cu Cu Cu Cu Ta Ta Ta Ta Ta Ta Ta Ta Ta Ta Ta Ta Ta Ta Ta Ta Ta Ta Ta Ta Ta Ta Ta Ta Ta Ta Ta Ta Ta Ta Cu Cu Cu Cu Cu Cu Cu Cu Cu Cu Cu Cu Cu Cu Cu Cu Cu Cu Cu Cu Cu Cu Cu Cu Cu Cu Cu Cu Cu Cu Cu Cu Cu Cu Cu Cu Cu Cu Cu Cu Cu Cu Cu Cu Cu Cu Cu Cu Cu Cu Cu Cu Cu Cu Cu Cu Cu Cu Cu Cu Cu Cu Cu Cu Cu Cu Cu Cu Cu Cu Cu Cu Cu Cu Cu Cu Cu Cu Cu Cu Cu Cu Cu", "lowest_form_A": [[3.62, 4.77, 20.0], [0.04, 10.9, 20.0], [2.33, 9.19, 20.1], [1.36, 6.51, 20.11], [0.34, 3.87, 20.05], [6.9, 5.65, 20.02], [3.34, 11.82, 20.03], [-0.98, 8.27, 20.04], [5.62, 10.02, 20.08], [4.63, 7.39, 20.05], [4.9, 8.84, 22.41], [6.29, 11.15, 22.4], [5.03, 13.2, 22.3], [6.22, 6.82, 22.32], [1.11, 6.77, 22.62], [0.08, 9.01, 22.3], [1.11, 2.26, 22.24], [7.39, 9.02, 22.46], [2.48, 8.84, 22.6], [1.38, 11.19, 22.22], [2.27, 4.45, 22.22], [3.82, 10.99, 22.42], [5.09, 4.63, 22.24], [3.55, 6.62, 22.31], [6.23, 7.91, 13.15], [5.22, 5.28, 13.09], [4.96, 12.25, 13.1], [3.97, 9.63, 13.18], [2.95, 6.99, 13.18], [1.89, 4.37, 13.15], [0.94, 1.74, 13.08], [1.66, 11.38, 12.87], [0.72, 8.72, 13.14], [-0.35, 6.12, 13.17], [0.3, 3.92, 15.44], [6.88, 5.68, 15.39], [-0.97, 8.3, 15.42], [5.6, 10.06, 15.46], [4.59, 7.42, 15.45], [3.59, 4.79, 15.4], [0.07, 10.92, 15.34], [3.31, 11.81, 15.36], [2.33, 9.18, 15.45], [1.32, 6.55, 15.47], [1.96, 4.35, 17.73], [0.95, 1.72, 17.71], [0.69, 8.73, 17.76], [-0.32, 6.09, 17.79], [6.25, 7.84, 17.76], [5.24, 5.22, 17.71], [1.7, 11.35, 17.7], [4.99, 12.23, 17.74], [3.97, 9.62, 17.78], [2.96, 6.98, 17.79], [5.34, 6.41, 0.52], [-1.0, 4.23, 0.6], [5.38, 10.83, 0.46], [6.61, 4.23, 0.4], [1.55, 4.2, 0.51], [0.28, 6.45, 0.62], [-0.94, 8.66, 0.39], [0.28, 2.04, 0.42], [2.83, 6.38, 0.56], [1.56, 8.64, 0.52], [2.83, 2.08, 0.35], [4.1, 8.59, 0.52], [2.83, 10.8, 0.43], [4.09, 4.24, 0.41], [6.65, 5.68, 2.52], [0.32, 3.48, 2.58], [-0.97, 5.68, 2.62], [5.39, 12.27, 2.5], [2.86, 3.5, 2.52], [1.56, 5.67, 2.61], [0.3, 7.9, 2.59], [1.6, 1.33, 2.49], [4.11, 5.67, 2.57], [2.82, 7.87, 2.59], [1.58, 10.09, 2.53], [5.35, 7.86, 2.61], [4.1, 10.07, 2.54], [5.39, 3.5, 2.5], [1.58, 7.14, 4.67], [2.85, 9.32, 4.63], [4.14, 2.77, 4.6], [2.86, 4.95, 4.64], [5.36, 9.31, 4.66], [4.14, 11.51, 4.59], [5.4, 4.95, 4.6], [4.1, 7.13, 4.65], [-0.94, 7.14, 4.65], [0.35, 0.57, 4.57], [6.65, 7.13, 4.62], [0.34, 9.34, 4.63], [1.62, 2.76, 4.61], [0.32, 4.94, 4.67], [2.85, 6.4, 6.74], [4.12, 8.56, 6.75], [2.88, 10.75, 6.68], [4.15, 4.22, 6.67], [6.66, 8.58, 6.72], [5.39, 10.75, 6.72], [6.68, 4.2, 6.62], [5.4, 6.4, 6.67], [0.34, 6.39, 6.74], [-0.92, 8.58, 6.69], [0.36, 2.02, 6.64], [1.61, 8.59, 6.74], [2.89, 2.03, 6.7], [1.62, 4.21, 6.71], [4.16, 5.69, 8.75], [5.44, 7.86, 8.81], [4.12, 9.98, 8.82], [2.88, 12.19, 8.66], [0.39, 3.46, 8.76], [-0.9, 5.65, 8.82], [5.37, 12.19, 8.74], [6.69, 5.65, 8.65], [1.63, 5.64, 8.85], [0.34, 7.85, 8.8], [1.61, 1.31, 8.71], [2.87, 7.82, 8.88], [1.63, 10.06, 8.81], [2.94, 3.5, 8.77], [5.47, 4.8, 10.63], [6.8, 6.98, 10.79], [5.43, 9.38, 10.94], [1.82, 2.82, 10.84], [0.34, 4.79, 10.91], [-1.01, 7.18, 10.85], [5.38, 13.63, 10.77], [3.07, 5.01, 10.92], [1.45, 7.0, 10.98], [0.24, 9.4, 10.76], [4.34, 7.17, 10.96], [2.67, 9.16, 10.98], [3.86, 11.36, 10.88]], "top_of_the_easiest_route_A": [[3.62, 4.77, 20.0], [0.04, 10.9, 20.0], [2.33, 9.19, 20.1], [1.36, 6.51, 20.11], [0.34, 3.87, 20.05], [6.9, 5.65, 20.02], [3.34, 11.82, 20.03], [-0.98, 8.27, 20.04], [5.62, 10.02, 20.08], [4.63, 7.39, 20.05], [4.9, 8.84, 22.41], [6.29, 11.15, 22.4], [5.03, 13.2, 22.3], [6.22, 6.82, 22.32], [1.11, 6.77, 22.62], [0.08, 9.01, 22.3], [1.11, 2.26, 22.24], [7.39, 9.02, 22.46], [2.48, 8.84, 22.6], [1.38, 11.19, 22.22], [2.27, 4.45, 22.22], [3.82, 10.99, 22.42], [5.09, 4.63, 22.24], [3.55, 6.62, 22.31], [6.16, 7.82, 13.15], [5.14, 5.18, 13.01], [5.0, 12.21, 13.09], [3.96, 9.56, 13.13], [2.89, 6.98, 13.16], [1.94, 4.32, 13.15], [0.81, 1.73, 13.09], [1.65, 11.26, 13.09], [0.56, 8.7, 13.07], [-0.32, 6.06, 13.17], [0.28, 3.88, 15.44], [6.82, 5.63, 15.38], [-0.99, 8.27, 15.41], [5.59, 10.02, 15.45], [4.56, 7.39, 15.44], [3.58, 4.75, 15.4], [0.02, 10.89, 15.39], [3.32, 11.76, 15.38], [2.29, 9.14, 15.42], [1.3, 6.52, 15.46], [1.95, 4.33, 17.73], [0.93, 1.7, 17.71], [0.68, 8.71, 17.75], [-0.33, 6.08, 17.78], [6.24, 7.83, 17.76], [5.22, 5.21, 17.71], [1.69, 11.33, 17.72], [4.98, 12.21, 17.73], [3.96, 9.59, 17.78], [2.94, 6.97, 17.77], [5.36, 6.43, 0.52], [-0.98, 4.26, 0.61], [5.4, 10.85, 0.46], [6.64, 4.25, 0.4], [1.57, 4.23, 0.51], [0.3, 6.47, 0.62], [-0.92, 8.69, 0.38], [0.3, 2.06, 0.42], [2.85, 6.41, 0.57], [1.59, 8.66, 0.52], [2.86, 2.11, 0.34], [4.13, 8.62, 0.52], [2.86, 10.83, 0.43], [4.11, 4.26, 0.41], [6.7, 5.73, 2.52], [0.36, 3.53, 2.58], [-0.93, 5.73, 2.63], [5.44, 12.32, 2.5], [2.91, 3.55, 2.51], [1.62, 5.72, 2.62], [0.36, 7.94, 2.6], [1.66, 1.37, 2.48], [4.16, 5.72, 2.58], [2.87, 7.92, 2.6], [1.63, 10.13, 2.54], [5.39, 7.9, 2.62], [4.15, 10.11, 2.54], [5.44, 3.55, 2.5], [1.66, 7.2, 4.7], [2.92, 9.38, 4.65], [4.22, 2.84, 4.59], [2.93, 5.02, 4.64], [5.43, 9.38, 4.67], [4.21, 11.58, 4.59], [5.48, 5.02, 4.59], [4.17, 7.19, 4.67], [-0.87, 7.21, 4.66], [0.44, 0.64, 4.57], [6.72, 7.2, 4.62], [0.42, 9.4, 4.64], [1.69, 2.84, 4.58], [0.38, 5.01, 4.66], [2.97, 6.47, 6.79], [4.21, 8.63, 6.75], [2.98, 10.85, 6.67], [4.26, 4.31, 6.67], [6.74, 8.67, 6.72], [5.48, 10.85, 6.73], [6.8, 4.29, 6.62], [5.49, 6.48, 6.69], [0.43, 6.49, 6.77], [-0.81, 8.67, 6.72], [0.46, 2.12, 6.62], [1.7, 8.67, 6.81], [3.0, 2.13, 6.66], [1.7, 4.31, 6.68], [4.34, 5.73, 8.86], [5.55, 7.9, 8.81], [4.25, 10.04, 8.76], [3.09, 12.33, 8.65], [0.5, 3.57, 8.73], [-0.8, 5.73, 8.79], [5.51, 12.33, 8.82], [6.85, 5.76, 8.64], [1.71, 5.77, 8.83], [0.43, 8.02, 8.92], [1.76, 1.45, 8.67], [2.97, 7.91, 8.97], [1.73, 10.22, 8.84], [3.01, 3.64, 8.72], [7.04, 7.01, 10.78], [5.58, 9.24, 10.91], [4.0, 11.09, 10.89], [2.07, 2.84, 10.87], [0.47, 4.81, 10.89], [-1.06, 7.01, 10.86], [4.07, 13.46, 10.82], [3.01, 5.22, 10.92], [1.39, 7.05, 10.98], [-1.0, 9.29, 10.85], [4.42, 7.18, 11.0], [2.33, 9.27, 11.04], [1.92, 12.15, 10.7]]}, "run_times": ["search for forms and paths on the learned potential PET-MAD, 2 runs (137 to 139 atoms): 1,137 to 6,426 s each on 16 vCPUs (AMD EPYC).", "r²SCAN relaxations of forms, paths and saddles in the DFT code, 40 runs (107 to 139 atoms): 63 to 23,386 s each on 8 vCPUs (AMD EPYC, Intel Xeon).", "search for forms and paths on the learned potential PET-MAD, 23 runs (107 to 139 atoms): 3 to 1,938 s each on 8 vCPUs (AMD EPYC, Intel Xeon).", "r²SCAN single point, with a search for lower electronic states, in the DFT code, 9 runs (108 to 137 atoms): 371 to 4,362 s each on 16 vCPUs (AMD EPYC, Intel Xeon).", "PBEsol stresses of the perfect crystal, for its lattice, in the DFT code (1 atoms): 4 s on 16 vCPUs (AMD EPYC).", "PBEsol single point, with a search for lower electronic states, in the DFT code, 3 runs (137 atoms): 617 to 1,551 s each on 16 vCPUs (AMD EPYC, Intel Xeon).", "RPBE stresses of the perfect crystal, for its lattice, in the DFT code (1 atoms): 5 s on 16 vCPUs (AMD EPYC).", "RPBE single point, with a search for lower electronic states, in the DFT code, 3 runs (137 atoms): 516 to 964 s each on 16 vCPUs (AMD EPYC, Intel Xeon).", "r²SCAN single point, with a search for lower electronic states, in the DFT code, 11 runs (109 to 139 atoms): 38 to 69 s each on one H100.", "PBEsol single point, with a search for lower electronic states, in the DFT code, 3 runs (139 atoms): 27 to 29 s each on one H100.", "RPBE single point, with a search for lower electronic states, in the DFT code, 3 runs (139 atoms): 33 to 39 s each on one H100.", "r²SCAN single point, with a search for lower electronic states, in the DFT code, 4 runs (107 to 138 atoms): 30 to 64 s each on one H200.", "PBEsol single point, with a search for lower electronic states, in the DFT code (138 atoms): 25 s on one H200.", "RPBE single point, with a search for lower electronic states, in the DFT code (138 atoms): 27 s on one H200.", "PBEsol single point, with a search for lower electronic states, in the DFT code, 5 runs (107 to 109 atoms): 311 to 353 s each on 8 vCPUs (AMD EPYC).", "RPBE single point, with a search for lower electronic states, in the DFT code, 5 runs (107 to 109 atoms): 325 to 378 s each on 8 vCPUs (AMD EPYC)."]}